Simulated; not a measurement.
{"material": "Fm-3m HfO₂(110) on F-43m GaSb(110)", "family": "junctions of semiconductors and insulators", "design": {"substrate": "GaSb", "film": "HfO2 Fm-3m", "fit": 1}, "method": "One abrupt interface between two stoichiometric slabs in vacuum, at 0 K, with the film strained to the substrate. Indices are on the axes of each space group's standard setting. Each crystal was relaxed beforehand in r²SCAN+rVV10 in VASP. The learned potential PET-MAD ranked its faces and endings, and with D3 chose the arrangement, and but for magnetic metals and some other magnets set the film's thinning and inner displacements and each slab's far face, which DFT holds as they are. r²SCAN+rVV10 in our DFT code (PAW, 480 eV, dipole correction) relaxed up to 6 Å on each side of the interface, and the same atoms of each slab alone, for up to three pairs of endings. The values are those of the pair with the highest work of separation less the cost of its two cuts, which is the potential's less what the bare slabs gain in DFT. Band edges are those of the unstrained bulk crystals in HSE06, plus any spin–orbit shift from r²SCAN in VASP, lined up by the atoms' potentials in each slab's middle, and followed to the interface along any field there.", "check_against_measurements": {"summary": "The valence offsets were compared with published measurements on 103 pairs, whatever face was measured, and the conduction offsets on 40, many of them derived from measured gaps. They were 0.91 and 0.93 eV off (root mean square). Half of the valence offsets were within 0.38 eV, but 19 missed by over 1 eV, and the worst by 3.9 eV. Sorted afterwards, those with a face that is said to be made neutral by a partly filled plane, or with a warning of a field, did no better than predicting no change, and those with a gap of over 6 eV were about 1.2 eV off. The work and the dipole are unchecked. About a fifth of the library was added after this comparison: most of its magnets, ordered alloys and semimetals, every crystal of over 24 atoms, and those with Pr, Nd or a noble gas.", "properties": {"valence offset": {"bar": "missed, with a mean error in a change of 0.92 eV, against a bar of 0.35 and 1.76 for predicting no change", "least_change_taken_as_resolved": "0.95 eV"}, "conduction offset": {"bar": "missed, with a mean error in a change of 0.70 eV, against a bar of 0.35 and 1.42 for predicting no change", "least_change_taken_as_resolved": "0.95 eV"}}}, "known_limit": "Our DFT code often warns that a k-mesh, which is shifted off Γ, lacks the crystal's symmetry. For 107 bulk crystals with that warning, the HSE06 gaps were within 0.1 eV of VASP's. Its effect on the slabs is untested.", "warnings": ["Nothing tests how far the two crystals would react in time, or whether this interface could be grown. Other faces, endings or oxygen contents can give very different values."], "caution": "Some of these results are doubtful; see the notes after them.", "substrate": {"formula": "GaSb", "space_group": "F-43m", "lattice_lengths_A": [6.11, 6.11, 6.11], "face": "(110)", "cells_in_the_ending": 1, "outer_planes_before_relaxing": "GaSb, GaSb at 2.2 Å", "on_the_relaxed_bare_face": "each element's outermost atom lies at a depth of 0.0 Å for Sb and 0.8 Å for Ga", "hse06_gap_eV": 0.61, "r2scan_rvv10_gap_without_spin_orbit_coupling_eV": 0.49, "spin_orbit_coupling_included": true, "bare_ionisation_energy_eV": 4.56, "bare_electron_affinity_eV": 3.95}, "film": {"formula": "HfO2", "space_group": "Fm-3m", "lattice_lengths_A": [5.038, 5.038, 5.038], "face": "(110)", "cells_in_the_ending": 1, "outer_planes_before_relaxing": "HfO₂, HfO₂ at 1.8 Å", "on_the_relaxed_bare_face": "each element's outermost atom lies at a depth of 0.0 Å for O and 0.3 Å for Hf", "note": "The lattice lengths are the unstrained crystal's, and the bare levels the strained film's.", "hse06_gap_eV": 5.43, "r2scan_rvv10_gap_without_spin_orbit_coupling_eV": 4.29, "spin_orbit_coupling_included": true, "bare_ionisation_energy_eV": 6.55, "bare_electron_affinity_eV": 1.12}, "fit": "3 cells of HfO₂(110) on 2 of GaSb(110), with [1-1-2] along [001], in 52.8 Å² and 143 atoms; the film is strained by −1.0% and −1.0% in the plane and +1.1% along its normal", "values": {"valence_offset_eV": -3.57, "conduction_offset_eV": 1.25, "work_of_separation_J_per_m2": 0.97, "shortest_distance_across_A": 1.83, "interface_dipole_eV": -1.58, "alignment": "straddling (type I), with the lower conduction edge in GaSb and the higher valence edge in GaSb"}, "standard_errors": {}, "definitions": {"valence_offset_eV": "The film's valence edge less the substrate's.", "conduction_offset_eV": "The film's conduction edge less the substrate's.", "work_of_separation_J_per_m2": "The energy to part the interface into two relaxed slabs, with the film still strained.", "shortest_distance_across_A": "The shortest distance between an atom of the substrate and one of the film.", "interface_dipole_eV": "How far joining raises the film's levels against the substrate's, from where a common vacuum level puts them."}, "search": ["the learned potential PET-MAD, with D3's dispersion, relaxed 32 placings, and has a work of separation of 1.07 J/m² for this one", "GaSb ends, before relaxing and in one cell of its face, in GaSb, GaSb at 2.2 Å", "HfO₂ ends, before relaxing and in one cell of its face, in HfO₂, HfO₂ at 1.8 Å"], "other_endings": [], "bonding": "shortest distance across 1.83 Å (O–Ga, the film's atom first); contacts within 1.17 times their covalent radii and 0.7 Å of both atoms' shortest: O–Ga 1.9 per nm² at 1.83 Å, Hf–Sb 3.8 per nm² at 3.02–3.43 Å", "structure": {"cell_A": [[0.0, 6.11, 0.0], [-8.64, 0.0, 0.0], [0.0, 0.0, 56.0]], "symbols": "Ga Sb Ga Sb Ga Sb Ga Sb Ga Sb Ga Sb Ga Sb Ga Sb Ga Sb Ga Sb Ga Sb Ga Sb Ga Sb Ga Sb Ga Sb Ga Sb Ga Sb Ga Sb Ga Sb Ga Sb Ga Sb Ga Sb Hf O O Hf O O Hf O O Hf O O Hf O O Hf O O Hf O O Hf O O Hf O O Hf O O Hf O O Hf O O Hf O O Hf O O Hf O O Hf O O Hf O O Hf O O Hf O O Hf O O Hf O O Hf O O Hf O O Hf O O Hf O O Hf O O Hf O O Hf O O Hf O O Hf O O Hf O O Hf O O Hf O O", "substrate_atoms": 44, "positions_from_the_learned_potential_A": [[-0.01, 0.46, 7.32], [-2.17, 1.74, 6.54], [-2.16, 3.03, 8.88], [-8.64, 4.57, 9.0], [-4.32, 0.01, 11.15], [-2.16, 1.55, 11.11], [-2.16, 3.05, 13.29], [-4.32, 4.58, 13.29], [-4.32, 0.0, 15.45], [-2.16, 1.53, 15.45], [-2.16, 3.05, 17.61], [-4.32, 4.58, 17.61], [-4.32, 0.0, 19.77], [-2.16, 1.53, 19.77], [-2.16, 3.05, 21.93], [-4.32, 4.58, 21.93], [-4.33, 0.01, 24.09], [-2.16, 1.55, 24.11], [-2.22, 3.09, 26.31], [-4.37, 4.59, 26.21], [-4.32, 0.04, 28.33], [-2.16, 1.62, 28.48], [-4.33, 0.46, 7.32], [-6.49, 1.74, 6.54], [-6.48, 3.03, 8.88], [-4.32, 4.57, 9.0], [-8.64, 0.01, 11.15], [-6.48, 1.55, 11.11], [-6.48, 3.05, 13.29], [0.0, 4.58, 13.29], [0.0, 0.0, 15.45], [-6.48, 1.53, 15.45], [-6.48, 3.05, 17.61], [0.0, 4.58, 17.61], [0.0, 0.0, 19.77], [-6.48, 1.53, 19.77], [-6.48, 3.05, 21.93], [0.0, 4.58, 21.93], [-0.0, 0.0, 24.09], [-6.49, 1.54, 24.1], [-6.48, 2.98, 26.35], [-8.64, 4.54, 26.22], [-8.55, 0.41, 27.92], [-6.4, 1.69, 28.66], [-4.83, 4.57, 49.2], [-2.69, 4.55, 49.45], [-1.2, 0.53, 49.46], [-1.95, 5.59, 47.78], [-2.67, 1.51, 47.62], [-1.23, 3.55, 47.61], [-1.94, 2.55, 45.75], [-2.65, 4.6, 45.82], [-1.22, 0.52, 45.82], [-1.94, 5.6, 44.02], [-8.42, 5.6, 44.02], [-4.11, 5.59, 44.02], [-1.94, 2.54, 42.22], [-2.66, 4.59, 42.22], [-1.23, 0.5, 42.22], [-1.94, 5.6, 40.42], [-8.42, 5.6, 40.42], [-1.23, 3.56, 40.42], [-1.94, 2.54, 38.62], [-2.66, 4.59, 38.62], [-1.23, 0.5, 38.62], [-1.94, 5.6, 36.82], [-8.42, 5.6, 36.82], [-1.23, 3.56, 36.82], [-1.95, 2.57, 35.08], [-2.57, 4.63, 35.06], [-1.14, 0.58, 35.0], [-1.91, 5.59, 33.34], [-8.4, 5.44, 33.3], [-1.46, 3.56, 32.92], [-1.98, 2.15, 31.49], [-4.23, 4.96, 29.7], [-1.32, 0.2, 31.46], [-7.71, 0.5, 49.2], [-5.57, 0.47, 49.45], [-4.08, 2.57, 49.46], [-4.83, 1.52, 47.78], [-5.55, 3.55, 47.62], [-4.11, 5.59, 47.61], [-4.82, 4.58, 45.75], [-5.53, 0.53, 45.82], [-4.1, 2.55, 45.82], [-4.82, 1.53, 44.02], [-2.66, 1.53, 44.02], [-6.99, 1.52, 44.02], [-4.82, 4.58, 42.22], [-5.54, 0.51, 42.22], [-4.11, 2.54, 42.22], [-4.82, 1.53, 40.42], [-2.66, 1.53, 40.42], [-4.11, 5.59, 40.42], [-4.82, 4.58, 38.62], [-5.54, 0.51, 38.62], [-4.11, 2.54, 38.62], [-4.82, 1.53, 36.82], [-2.66, 1.53, 36.82], [-4.11, 5.59, 36.82], [-4.84, 4.58, 35.02], [-5.4, 0.58, 34.9], [-4.07, 2.65, 34.98], [-4.87, 1.62, 33.11], [-2.73, 1.4, 33.27], [-3.97, 5.31, 33.03], [-5.03, 4.6, 31.41], [-5.65, 0.54, 31.55], [-3.93, 2.77, 31.5], [-1.95, 2.54, 49.2], [-8.45, 2.51, 49.45], [-6.96, 4.61, 49.46], [-7.71, 3.55, 47.78], [-8.43, 5.58, 47.62], [-6.99, 1.51, 47.61], [-7.7, 0.51, 45.75], [-8.41, 2.56, 45.82], [-6.98, 4.59, 45.82], [-7.7, 3.56, 44.02], [-5.54, 3.57, 44.02], [-1.23, 3.56, 44.02], [-7.7, 0.51, 42.22], [-8.42, 2.55, 42.22], [-6.99, 4.57, 42.22], [-7.7, 3.56, 40.42], [-5.54, 3.57, 40.42], [-6.99, 1.52, 40.42], [-7.7, 0.51, 38.62], [-8.42, 2.55, 38.62], [-6.99, 4.57, 38.62], [-7.7, 3.56, 36.82], [-5.54, 3.57, 36.82], [-6.99, 1.52, 36.82], [-7.64, 0.46, 35.09], [-8.47, 2.77, 34.91], [-6.87, 4.71, 35.17], [-7.85, 3.42, 32.95], [-5.76, 3.49, 33.21], [-7.14, 1.44, 33.28], [-7.74, 0.38, 31.64], [-8.54, 2.32, 31.36], [-7.11, 4.56, 31.24]], "relaxed_positions_A": [[-0.01, 0.46, 7.32], [-2.17, 1.74, 6.54], [-2.16, 3.03, 8.88], [-8.64, 4.57, 9.0], [-4.32, 0.01, 11.15], [-2.16, 1.55, 11.11], [-2.16, 3.05, 13.29], [-4.32, 4.58, 13.29], [-4.32, 0.0, 15.45], [-2.16, 1.53, 15.45], [-2.16, 3.05, 17.61], [-4.32, 4.58, 17.61], [-4.32, 0.0, 19.77], [-2.16, 1.53, 19.77], [-2.16, 3.05, 21.93], [-4.32, 4.58, 21.93], [-4.34, 0.0, 24.08], [-2.17, 1.54, 24.12], [-2.21, 3.11, 26.28], [-4.38, 4.59, 26.23], [-4.33, 0.06, 28.32], [-2.19, 1.65, 28.48], [-4.33, 0.46, 7.32], [-6.49, 1.74, 6.54], [-6.48, 3.03, 8.88], [-4.32, 4.57, 9.0], [-8.64, 0.01, 11.15], [-6.48, 1.55, 11.11], [-6.48, 3.05, 13.29], [0.0, 4.58, 13.29], [0.0, 0.0, 15.45], [-6.48, 1.53, 15.45], [-6.48, 3.05, 17.61], [0.0, 4.58, 17.61], [0.0, 0.0, 19.77], [-6.48, 1.53, 19.77], [-6.48, 3.05, 21.93], [0.0, 4.58, 21.93], [-0.01, 0.01, 24.07], [-6.49, 1.53, 24.11], [-6.5, 2.99, 26.33], [-8.64, 4.56, 26.23], [-8.58, 0.42, 27.93], [-6.42, 1.68, 28.69], [-4.81, 4.59, 49.18], [-2.67, 4.57, 49.44], [-1.19, 0.55, 49.45], [-1.93, 5.61, 47.77], [-2.66, 1.53, 47.6], [-1.21, 3.57, 47.6], [-1.93, 2.57, 45.73], [-2.63, 4.62, 45.8], [-1.2, 0.54, 45.8], [-1.93, 5.62, 44.0], [-8.4, 5.63, 44.0], [-4.09, 5.61, 44.0], [-1.93, 2.57, 42.2], [-2.64, 4.61, 42.2], [-1.21, 0.52, 42.2], [-1.93, 5.62, 40.4], [-8.4, 5.63, 40.4], [-1.21, 3.58, 40.4], [-1.93, 2.57, 38.6], [-2.64, 4.61, 38.6], [-1.21, 0.52, 38.6], [-1.93, 5.62, 36.8], [-8.4, 5.63, 36.8], [-1.21, 3.58, 36.8], [-1.92, 2.6, 35.02], [-2.53, 4.67, 35.06], [-1.11, 0.62, 34.99], [-1.89, 5.6, 33.33], [-8.38, 5.44, 33.3], [-1.46, 3.55, 32.93], [-1.97, 2.14, 31.45], [-4.16, 5.01, 29.73], [-1.31, 0.2, 31.45], [-7.69, 0.52, 49.18], [-5.55, 0.5, 49.44], [-4.07, 2.59, 49.45], [-4.81, 1.54, 47.77], [-5.54, 3.57, 47.6], [-4.09, 5.61, 47.6], [-4.81, 4.61, 45.73], [-5.51, 0.55, 45.8], [-4.08, 2.57, 45.8], [-4.81, 1.55, 44.0], [-2.64, 1.55, 44.0], [-6.97, 1.54, 44.0], [-4.81, 4.6, 42.2], [-5.52, 0.54, 42.2], [-4.09, 2.56, 42.2], [-4.81, 1.55, 40.4], [-2.64, 1.55, 40.4], [-4.09, 5.61, 40.4], [-4.81, 4.6, 38.6], [-5.52, 0.54, 38.6], [-4.09, 2.56, 38.6], [-4.81, 1.55, 36.8], [-2.64, 1.55, 36.8], [-4.09, 5.61, 36.8], [-4.81, 4.61, 34.96], [-5.38, 0.63, 34.88], [-4.03, 2.69, 34.97], [-4.86, 1.66, 33.09], [-2.74, 1.39, 33.27], [-3.93, 5.26, 33.03], [-5.02, 4.6, 31.38], [-5.64, 0.51, 31.6], [-3.94, 2.77, 31.51], [-1.93, 2.56, 49.18], [-8.43, 2.53, 49.44], [-6.95, 4.63, 49.45], [-7.69, 3.58, 47.77], [-8.42, 5.6, 47.6], [-6.97, 1.54, 47.6], [-7.69, 0.53, 45.73], [-8.39, 2.59, 45.8], [-6.96, 4.61, 45.8], [-7.69, 3.58, 44.0], [-5.52, 3.59, 44.0], [-1.21, 3.58, 44.0], [-7.69, 0.53, 42.2], [-8.4, 2.57, 42.2], [-6.97, 4.6, 42.2], [-7.69, 3.58, 40.4], [-5.52, 3.59, 40.4], [-6.97, 1.54, 40.4], [-7.69, 0.53, 38.6], [-8.4, 2.57, 38.6], [-6.97, 4.6, 38.6], [-7.69, 3.58, 36.8], [-5.52, 3.59, 36.8], [-6.97, 1.54, 36.8], [-7.62, 0.5, 35.05], [-8.43, 2.82, 34.91], [-6.83, 4.77, 35.19], [-7.86, 3.44, 32.89], [-5.78, 3.51, 33.23], [-7.16, 1.47, 33.24], [-7.72, 0.4, 31.59], [-8.56, 2.32, 31.32], [-7.11, 4.57, 31.23]], "largest_force_eV_per_A": 0.017}, "notes_on_the_results": {"warnings": ["The joined cell has rearranged, moving an atom of O in HfO₂ by 2.3 Å, and another search could end elsewhere.", "The crystals have begun to react or mix, and the values include that. These atoms have lost at least half of their shortest bonds to their own crystal, and are bonded to the other: 1 O of HfO₂ (from Hf to Ga)."]}, "run_times": ["structure search with the learned potential PET-MAD and D3 (143 atoms): 423 s on 16 vCPUs (AMD EPYC).", "r²SCAN+rVV10 potentials and edges of a bulk crystal in our DFT code, 2 runs (2 to 3 atoms): 4 to 7 s each on 16 vCPUs (AMD EPYC, Intel Xeon).", "HSE06 band edges of a bulk crystal in our DFT code, 2 runs (2 to 3 atoms): 8 s each on 16 vCPUs (AMD EPYC, Intel Xeon).", "r²SCAN+rVV10 relaxation of a slab in our DFT code, 3 runs (44 to 143 atoms): 38 to 556 s each on 16 vCPUs (AMD EPYC, Intel Xeon).", "r²SCAN+rVV10 single point of a slab in our DFT code, 3 runs (44 to 143 atoms): 45 to 295 s each on 16 vCPUs (AMD EPYC)."]}